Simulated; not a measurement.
{"formula": "YMn5Al7", "space_group": "Cm", "property": "plasma frequency and Fermi velocity", "method": {"name": "r²SCAN", "program": "The DFT code and BoltzTraP2 26.3.1", "known_error": "In our tests on 28 metals, its plasma frequencies missed the measured ones by 13% in the median and were mostly too high, most of all in the magnets Fe and FeSn, at 1.7 and 2.6 times the measured."}, "notes": ["BoltzTraP2 interpolated the bands from 3014 irreducible k-points. The sums over the Fermi surface are at 300 K, without spin–orbit coupling. The plasma frequency is Drude's, unscreened. All electrons are taken to have one mean free path λ, which isn't calculated. Correlations that make electrons heavier are left out.", "These are the figures of the magnetic order that is given, and can change much with that order.", "The remaining notes are on the crystal's structure and ground state.", "A non-collinear magnetic order, of which none was calculated, may be lower.", "r²SCAN can give a metal moments that are too large, or that the real one lacks, and can choose the wrong order.", "r²SCAN's large moments on Mn made several metals' volumes over 5% too large in our tests."], "values": {"plasma_frequency_eV": 1.5, "rms_fermi_velocity_1e5_m_per_s": 1.57, "resistivity_times_mean_free_path_1e-16_ohm_m2": 37.3, "lowest_plasma_frequency_eV": 1.32, "highest_plasma_frequency_eV": 1.6, "resistivity_times_mean_free_path_along_best_axis_1e-16_ohm_m2": 32.0, "resistivity_times_mean_free_path_along_worst_axis_1e-16_ohm_m2": 46.5}, "structure": {"cell": {"a": 10.245, "b": 8.85, "c": 5.179, "beta": 120.2}, "sites": [["Y", "2a", 0, 0, 0], ["Mn", "2a", 0.2275, 0, 0.7201], ["Mn", "4b", 0.246, 0.2467, 0.5033], ["Mn", "4b", 0.2505, 0.2553, 0.0024], ["Al", "2a", 0.3363, 0, 0.3089], ["Al", "2a", 0.6498, 0, 0.6535], ["Al", "2a", 0.7701, 0, 0.2767], ["Al", "4b", 0.4963, 0.1542, 0.003], ["Al", "4b", 0.498, 0.2814, 0.5115]], "relaxed_in": "r²SCAN", "starting_structure": "a guess, made by putting other elements into a structure that a learned potential had relaxed, and scaling its cell"}, "ground_state": {"method": "r²SCAN", "program": "dft", "energy_above_hull_meV_per_atom": 60, "magnetic_order": "antiferromagnetic"}, "notes_on_the_results": {"notes": ["The plasma frequency is 1.60 eV along b, 1.55 at 10° from the normal to the bc plane and 1.32 at 10° from c, with a root mean square of 1.50. On their own k-mesh, these sums have 0.55 states per eV and atom at the Fermi level.", "The resistivity times λ is 32.0 × 10⁻¹⁶ Ω m² along b, 36.1 at 12° from the normal to the bc plane and 46.5 at 12° from c, with a harmonic mean of 37.3.", "The remaining notes are on the crystal's structure and ground state.", "The crystal's relaxation began in space group Imm2 with 13 atoms in the primitive cell, and didn't keep that symmetry."]}, "run_times": {"this_property": ["r²SCAN single point with band energies, 19 runs (26 atoms, 288 k-points, spin-polarised): from 68 s (bands at 55 k-points) to 4.4 min (bands at 398 k-points) on 16 vCPUs (AMD EPYC), summing to 64 min.", "BoltzTraP2, band interpolation and Boltzmann transport, 5 runs (26 atoms, 20 bands): from 6 s (55 irreducible k-points) to 71 s (3,014 irreducible k-points) on 4 vCPUs (AMD EPYC), summing to 1.7 min.", "Together these used 17 vCPU-hours."]}}